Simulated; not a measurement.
{"formula": "NaBa3TaS6", "space_group": "R-3c", "property": "Bader charges", "method": {"name": "r²SCAN+rVV10, with Bader's analysis of the density", "program": "our DFT code", "known_error": "In our tests on over 100 crystals, our DFT code's and VASP's mean charges of an element differed by 0.01 e in the median, and by about 0.3 e at most, in perchlorates, where our DFT code's match a calculation with all the electrons."}, "notes": ["A Bader charge is not an oxidation state: in a salt it's usually smaller, and in an alloy it also counts how the atoms share the space.", "Our own script averages the atoms' charges, and gives any maximum of the density on a bond between two like atoms of a non-metal or metalloid to those atoms.", "The values leave out spin–orbit coupling.", "The remaining notes are on the crystal's structure and ground state.", "The gap in r²SCAN+rVV10 is typically 20 to 30% too narrow, by our tests.", "With spin–orbit coupling a gap in r²SCAN+rVV10 is usually too narrow, so it needn't be nearer the real one than the gap without."], "structure": {"cell": {"a": 11.891, "c": 14.07}, "sites": [["Na", "6a", 0, 0, 0.25], ["Ba", "18e", 0.3702, 0, 0.25], ["Ta", "6b", 0, 0, 0], ["S", "36f", 0.0242, 0.1789, 0.397]], "relaxed_in": "r²SCAN+rVV10", "starting_structure": "a guess, made by putting other elements into another crystal's structure, and relaxing or resizing it with learned potentials"}, "values": {"mean_charges_e": {"Na": 0.86, "Ba": 1.49, "Ta": 2.27, "S": -1.27}, "mean_basin_volumes_Å3": {"Na": 9.5, "Ba": 26.3, "Ta": 11.8, "S": 31.1}}, "ground_state": {"method": "r²SCAN+rVV10", "program": "our DFT code", "energy_above_hull_meV_per_atom": 0, "magnetic_order": "none"}, "run_times": {"this_property": ["Our DFT code, r²SCAN+rVV10 single point with Bader charges (22 atoms, 80 k-points): 27 s on 16 vCPUs (Intel Xeon)."]}}